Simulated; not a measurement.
{"formula": "LaMn6As4", "space_group": "P-6m2", "property": "orbital make-up of the electronic states", "method": {"name": "r²SCAN, with Löwdin's projections of the states", "program": "our DFT code", "known_error": "In our tests on 61 crystals, our DFT code and VASP agreed within 0.05 eV on a centre and 1 point on a share nine times in ten, but another choice of orbitals often changes a share by 10 to 60% of itself, and typically moves a centre by 0.1 eV, or by 0.3 for an early metal's d and 0.7 for a metal's p."}, "notes": ["Our DFT code projects the states on free atoms' orbitals, made orthogonal by Löwdin's method, and our own script averages over energy, so counts and shares are approximate.", "A shell's centre is the mean energy of the middle 80% of its filled states, over all its element's atoms, and its marks are the means around their 10% and 90% points. Its count includes its share of the bonds, so a formally empty shell has one too.", "Energies are from the Fermi level, and states are counted down to −12 eV, or −17 for La 5d, As 4s and As 4p. A shell may have gaps between its marks, so its centre is a mean and needn't be a level. Weight in a distant band can pull a mark far out, and the centre too.", "Densities of states are of both spins, and are converged to about 5%, except beside narrow peaks and in dips. Those at the Fermi level are averaged over about 0.1 eV, so beside a steep edge they take in its tail.", "The rest of the states lies in shells that aren't named, such as most elements' outer s, or in no orbital, as between the atoms. Most metals' empty p shells aren't projected on, so their neighbours' counts and shares take in part of that weight.", "The d shell of La is wide enough to take in part of the neighbours' states, so its weight in the filled states and at the Fermi level can be too high.", "The f shell of La is empty in the free atom, so its count is mixed in from other states, and its weight in the filled states and at the Fermi level depends much on the projection.", "The remaining notes are on the crystal's structure and ground state.", "r²SCAN can give a metal moments that are too large, or that the real one lacks, and can choose the wrong order.", "r²SCAN's large moments on Mn made several metals' volumes over 5% too large in our tests."], "caution": "The crystal's structure or ground state is in some doubt; see the notes after the results.", "structure": {"cell": {"a": 7.537, "c": 3.919}, "sites": [["La", "1a", 0, 0, 0], ["Mn", "3j", 0.5378, 0.4622, 0], ["Mn", "3k", 0.2071, 0.7929, 0.5], ["As", "1c", "1/3", "2/3", 0], ["As", "3k", 0.8195, 0.1805, 0.5]], "relaxed_in": "r²SCAN", "starting_structure": "a guess, made by putting other elements into a known structure and scaling its cell"}, "values": {"filled_shells": {"La 5d": {"electrons_per_atom": 2.4, "centre_eV": null, "lower_mark_eV": null, "upper_mark_eV": -0.6}, "La 4f": {"electrons_per_atom": 0.2, "centre_eV": -2.05, "lower_mark_eV": -5.3, "upper_mark_eV": -0.3}, "Mn 3d": {"electrons_per_atom": 5.6, "centre_eV": -3.24, "lower_mark_eV": -4.9, "upper_mark_eV": -1.2}, "As 4s": {"electrons_per_atom": 1.6, "centre_eV": -11.83, "lower_mark_eV": -12.9, "upper_mark_eV": -8.0}, "As 4p": {"electrons_per_atom": 4.1, "centre_eV": -3.97, "lower_mark_eV": -6.2, "upper_mark_eV": -1.4}}, "states_at_the_fermi_level_per_eV_per_atom": 0.38, "mean_states_per_eV_per_atom_in_ranges_from_the_fermi_level": {"−1.5 to 0 eV": 0.45, "−0.3 to 0 eV": 0.44, "0 to 0.3 eV": 0.42, "0 to 1.5 eV": 0.75}, "shares_at_the_fermi_level_percent": {"Mn 3d": 64, "As 4p": 11, "La 5d": 7, "La 4f": 2, "As 4s": 1, "the rest": 15}, "states_at_the_fermi_level_per_eV_per_atom_of_its_element": {"La 5d": 0.3, "La 4f": 0.068, "Mn 3d": 0.45, "As 4s": 0.011, "As 4p": 0.11}}, "ground_state": {"method": "r²SCAN", "program": "our DFT code", "energy_above_hull_meV_per_atom": 94, "magnetic_order": "ferrimagnetic"}, "notes_on_the_results": {"notes": ["Part of La 5d lies far down, among the s bands, which pull its lower mark down to −9.6 eV, and can pull its centre too, which comes out at −3.33 eV, so neither is given as a value.", "Within 1.5 eV of the Fermi level the density of states, per eV and atom and averaged over about 0.1 eV, is highest (1.28) at the upper end of that range. Within 1.5 eV of the Fermi level it is lowest (0.33) at −0.50 eV.", "The remaining notes are on the crystal's structure and ground state.", "A non-collinear magnetic order, of which none was calculated, is likely to be lower.", "In its magnetic order, a distortion strains the crystal by up to 0.4% and shifts atoms by up to 0.03 Å, which is averaged out in the structure that is given."]}, "run_times": {"this_property": ["Our DFT code, r²SCAN single point with density of states (11 atoms, 324 k-points, 1,700-point k-mesh for the density of states, spin-polarised): 2.4 min on 16 vCPUs (AMD EPYC)."]}}